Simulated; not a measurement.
{"title": "Ordered monolayers of R–SH (R = ethyl) on bare Ir(111)", "method": "Plane-wave PAW DFT in VASP 6.6.1, at 0 K with no vibrations. rev-vdW-DF2 relaxed the structures, and r²SCAN+rVV10, optB88-vdW and BEEF-vdW are single points on those. The three vdW-DFs use VASP's recommended PAW datasets at 500 eV, and r²SCAN+rVV10 harder ones at 600 eV. The single points have real-space projectors, a dipole correction and on a metal a finer mesh of k-points than the relaxations. Smearing is Gaussian, of 0.15 eV on a metal and otherwise 0.03, and energies are extrapolated to none. At each density, rigid molecules with extended chains were packed from random starts, the learned potential PET-MAD-S with D3 relaxed and varied the best of those, and DFT relaxed the lowest few. The free molecule is the lowest of up to four conformers, with its chain extended.", "known_errors": "This kind of calculation missed our marks against measured monolayers, each of which was compared at its measured density, or else at the one with the lowest energy per molecule. For 33 layers the change of work function was off by 0.5 to 0.6 eV (69 to 87%, by the functional), mostly too negative, which is about as poor as guessing one value. Only 8 of those were measured from a clean face, and there rev-vdW-DF2 was off by 0.4 eV (56%). The tilts of 22 were off by 23° (109%), mostly too large. The thicknesses of 13 were off by 18%, and the densities of 18 by 19%, both mostly too small. The energies are unchecked. A second, harder search of 55 random layers found a packing over 0.1 eV lower for 3 of them, by up to 0.3 eV (16%). It moved their changes of work function, which depend strongly on the packing, by about 0.14 eV (12%) on average, and by up to 1.6 eV. Finer k-points moved 16 layers' energies by at most 0.02 eV (0.3% on average). The layer is a perfect crystal with at most three molecules in its cell, on a flat face. So small a cell can space the heads unevenly, which overstates a layer's crowding. A real layer has disordered chains, domains and pinholes, and may rebuild the face, as thiolates do on Cu, Ag and Au by binding adatoms. The search started from the stated form of the head, with acidic protons free to move, so another form may be lower. No barrier to forming the layer, or to its falling apart, was calculated. The energies leave out the entropy that a gas loses on binding, and any solvent, so they don't by themselves say which density forms. ", "face": {"name": "bare Ir(111)", "made": "The slab was cut from the bulk crystal, with 4 atomic layers. The lowest 2 are held at the bulk's places. It keeps the lattice constants of r²SCAN+rVV10, and was relaxed again in each layer's own cell."}, "molecule": {"formula": "C₂H₆S", "smiles": "SCC", "R": "ethyl"}, "equation": "R–SH → RS* + ½ H₂", "notation": "* marks what is on the face, and a negative energy is downhill from the clean face and the gas. A tilt is from the face's normal, and the thickness runs from the clean face's highest atom to each molecule's highest, both other than H, and is averaged over the cell's molecules. The change of work function is that of the vacuum level over the face, against that under the slab.", "layers": [{"molecules_per_nm²": 5.24, "area_per_molecule_Å²": 19.1, "molecules_in_the_cell": 1, "k_points": "10×10", "energy_of_the_equation_per_molecule_eV": {"rev-vdW-DF2": -1.72, "r²SCAN+rVV10": -1.85, "optB88-vdW": -1.7, "BEEF-vdW": -1.32}, "energy_per_area_in_rev-vdW-DF2_eV_per_nm²": -9.0, "change_of_work_function_eV": {"rev-vdW-DF2": -2.26, "r²SCAN+rVV10": -2.26, "optB88-vdW": -2.21, "BEEF-vdW": -2.07}, "work_function_of_the_clean_slab_eV": {"rev-vdW-DF2": 5.79, "r²SCAN+rVV10": 5.64, "optB88-vdW": 5.77, "BEEF-vdW": 5.72}, "thickness_Å": 4.6, "each_molecule's_bonds_to_the_face_Å": ["S–Ir 2.35, S–Ir 2.35, S–Ir 2.98"], "packings_relaxed_with_the_potential": 49, "DFT's_other_packings_above_it_eV_per_molecule": [0.0]}, {"molecules_per_nm²": 4.49, "area_per_molecule_Å²": 22.3, "molecules_in_the_cell": 2, "k_points": "5×9", "energy_of_the_equation_per_molecule_eV": {"rev-vdW-DF2": -1.8, "r²SCAN+rVV10": -1.94, "optB88-vdW": -1.77, "BEEF-vdW": -1.36}, "energy_per_area_in_rev-vdW-DF2_eV_per_nm²": -8.1, "change_of_work_function_eV": {"rev-vdW-DF2": -2.12, "r²SCAN+rVV10": -2.1, "optB88-vdW": -2.06, "BEEF-vdW": -1.94}, "work_function_of_the_clean_slab_eV": {"rev-vdW-DF2": 5.79, "r²SCAN+rVV10": 5.64, "optB88-vdW": 5.77, "BEEF-vdW": 5.72}, "thickness_Å": 4.0, "each_molecule's_bonds_to_the_face_Å": ["S–Ir 2.34, S–Ir 2.35, S–Ir 2.89", "S–Ir 2.34, S–Ir 2.35"], "packings_relaxed_with_the_potential": 62, "DFT's_other_packings_above_it_eV_per_molecule": [0.0]}, {"molecules_per_nm²": 3.93, "area_per_molecule_Å²": 25.5, "molecules_in_the_cell": 1, "k_points": "9×9", "energy_of_the_equation_per_molecule_eV": {"rev-vdW-DF2": -1.83, "r²SCAN+rVV10": -1.97, "optB88-vdW": -1.81, "BEEF-vdW": -1.4}, "energy_per_area_in_rev-vdW-DF2_eV_per_nm²": -7.2, "change_of_work_function_eV": {"rev-vdW-DF2": -1.99, "r²SCAN+rVV10": -1.99, "optB88-vdW": -1.96, "BEEF-vdW": -1.82}, "work_function_of_the_clean_slab_eV": {"rev-vdW-DF2": 5.77, "r²SCAN+rVV10": 5.62, "optB88-vdW": 5.77, "BEEF-vdW": 5.72}, "thickness_Å": 3.7, "each_molecule's_bonds_to_the_face_Å": ["S–Ir 2.35, S–Ir 2.35, S–Ir 2.98"], "packings_relaxed_with_the_potential": 54, "DFT's_other_packings_above_it_eV_per_molecule": [0.02, 0.11]}], "between_the_densities": {"molecules_per_nm²_with_the_lowest_energy_per_molecule": {"rev-vdW-DF2": 3.93, "r²SCAN+rVV10": 3.93, "optB88-vdW": 3.93, "BEEF-vdW": 3.93}, "one_density_is_within_0.05_eV_of_the_lowest_in_every_method": true, "energy_of_each_added_molecule_eV": {"from 3.93 to 4.49 per nm²": {"rev-vdW-DF2": -1.5, "r²SCAN+rVV10": -1.7, "optB88-vdW": -1.5, "BEEF-vdW": -1.0}, "from 4.49 to 5.24 per nm²": {"rev-vdW-DF2": -1.3, "r²SCAN+rVV10": -1.3, "optB88-vdW": -1.3, "BEEF-vdW": -1.1}}, "note": "An added molecule's energy is a small difference between two layers, which magnifies their errors several times."}, "structure_of_one_layer": {"molecules_per_nm²": 4.49, "cell_Å": [[-9.488, -2.348, 0.0], [0.0, -4.695, 0.0], [0.0, 0.0, 30.0]], "atoms_Å": ["Ir -2.71 -3.13 1.00 held", "Ir -1.36 -3.91 3.21 held", "Ir 0.00 -4.69 5.41", "Ir -8.13 -3.13 7.71", "Ir 0.00 -3.13 1.00 held", "Ir -8.13 -6.26 3.21 held", "Ir -6.78 -2.36 5.45", "Ir -5.42 -3.13 7.72", "Ir -1.36 -0.78 1.00 held", "Ir 0.00 -1.57 3.21 held", "Ir -8.14 -4.69 5.45", "Ir -6.77 -5.48 7.58", "Ir -6.78 -5.48 1.00 held", "Ir -5.42 -1.57 3.21 held", "Ir -4.08 -2.33 5.44", "Ir -2.68 -3.10 7.57", "Ir -8.13 -3.13 1.00 held", "Ir -6.78 -3.91 3.21 held", "Ir -5.43 -4.69 5.41", "Ir -4.05 -5.47 7.71", "Ir -5.42 -3.13 1.00 held", "Ir -4.07 -3.91 3.21 held", "Ir -2.72 -4.70 5.42", "Ir -1.38 -0.81 7.59", "Ir -4.07 -5.48 1.00 held", "Ir -2.71 -1.57 3.21 held", "Ir -1.35 -2.35 5.42", "Ir -0.02 -3.14 7.71", "S -9.08 -2.10 9.60", "C -7.91 -1.24 10.75", "C -7.23 -2.23 11.67", "H -7.19 -0.66 10.15", "H -8.55 -0.52 11.29", "H -7.96 -2.80 12.26", "H -6.57 -1.70 12.38", "H -6.62 -2.94 11.09", "S -4.81 0.33 9.63", "C -3.47 1.09 10.64", "C -2.78 0.03 11.48", "H -2.76 1.62 9.97", "H -3.98 1.85 11.26", "H -2.02 0.50 12.13", "H -2.27 -0.70 10.83", "H -3.50 -0.51 12.12"]}, "run_times": ["rev-vdW-DF2 relaxation of a molecule in VASP, with the learned potential PET-MAD-S choosing the steps, 3 runs (2 to 9 atoms): 160 to 535 s each on 8 vCPUs (AMD EPYC, Intel Xeon).", "single points of a molecule in VASP, in rev-vdW-DF2, optB88-vdW, BEEF-vdW, 2 runs (2 to 9 atoms): 206 to 409 s each on 8 vCPUs (AMD EPYC).", "single points of a molecule in VASP, in r²SCAN+rVV10, 2 runs (2 to 9 atoms): 183 to 461 s each on 8 vCPUs (AMD EPYC).", "search over packings with the learned potential PET-MAD-S and D3, 2 runs (20 to 24 atoms): 95 to 124 s each on 16 vCPUs (AMD EPYC).", "rev-vdW-DF2 relaxation in VASP, with the learned potential PET-MAD-S choosing the steps, 16 runs (12 to 44 atoms): 437 to 1,963 s each on 16 vCPUs (AMD EPYC, Intel Xeon).", "single points in VASP, in rev-vdW-DF2, optB88-vdW, BEEF-vdW, 8 runs (12 to 44 atoms): 1,022 to 3,383 s each on 16 vCPUs (AMD EPYC).", "single points in VASP, in r²SCAN+rVV10, 6 runs (12 to 44 atoms): 1,012 to 4,326 s each on 32 vCPUs (AMD EPYC, Intel Xeon).", "single points in VASP, in rev-vdW-DF2, with spin, 3 runs (20 to 44 atoms): 528 to 1,097 s each on 16 vCPUs (AMD EPYC, Intel Xeon).", "search over packings with the learned potential PET-MAD-S and D3 (44 atoms): 201 s on 32 vCPUs (AMD EPYC)."]}